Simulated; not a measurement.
{"formula": "ZrNb4S8", "space_group": "P6_3/mmc", "property": "plasma frequency and Fermi velocity", "method": {"name": "r²SCAN", "program": "The DFT code and BoltzTraP2 26.3.1", "known_error": "In our tests on 28 metals, its plasma frequencies missed the measured ones by 13% in the median and were mostly too high, most of all in the magnets Fe and FeSn, at 1.7 and 2.6 times the measured."}, "notes": ["BoltzTraP2 interpolated the bands from 96 irreducible k-points. The sums over the Fermi surface are at 300 K, without spin–orbit coupling. The plasma frequency is Drude's, unscreened. All electrons are taken to have one mean free path λ, which isn't calculated. Correlations that make electrons heavier are left out."], "caution": "Some of these results are doubtful; see the notes after them.", "structure": {"cell": {"a": 6.702, "c": 12.889}, "sites": [["Zr", "2a", 0, 0, 0], ["Nb", "2b", 0, 0, 0.25], ["Nb", "6h", 0.4943, 0.9886, 0.25], ["S", "4f", "1/3", "2/3", 0.1262], ["S", "12k", 0.1684, 0.3368, 0.6281]], "relaxed_in": "r²SCAN", "starting_structure": "a guess, made by putting other elements into another crystal's structure, and relaxing or resizing it with learned potentials"}, "values": {"plasma_frequency_eV": 0.4, "rms_fermi_velocity_1e5_m_per_s": 1.76, "resistivity_times_mean_free_path_1e-16_ohm_m2": 730, "lowest_plasma_frequency_eV": 0.38, "highest_plasma_frequency_eV": 0.41, "resistivity_times_mean_free_path_along_best_axis_1e-16_ohm_m2": 694, "resistivity_times_mean_free_path_along_worst_axis_1e-16_ohm_m2": 749}, "ground_state": {"method": "r²SCAN", "program": "dft", "energy_above_hull_meV_per_atom": 0, "magnetic_order": "none"}, "notes_on_the_results": {"notes": ["The plasma frequency is 0.41 eV in the ab plane and 0.38 along c, with a root mean square of 0.40. On their own k-mesh, these sums have 0.038 states per eV and atom at the Fermi level.", "The resistivity times λ is 749 × 10⁻¹⁶ Ω m² in the ab plane and 694 along c, with a harmonic mean of 730.", "In this method it has few carriers, whose number rests on a slight overlap of the bands, so these figures are only rough.", "The remaining notes are on the crystal's structure and ground state.", "The ground state's bands, in r²SCAN, touch or overlap only slightly, and that functional can close a real gap."]}, "run_times": {"this_property": ["r²SCAN single point with band energies, 5 runs (26 atoms, 108 k-points): from 11 s (bands at 24 k-points) to 55 s (bands at 320 k-points) on 16 vCPUs (AMD EPYC), summing to 2.6 min.", "BoltzTraP2, band interpolation and Boltzmann transport, 3 runs (26 atoms, 7 bands): from 2 s (24 irreducible k-points) to 3 s (96 irreducible k-points) on 4 vCPUs (Intel Xeon), summing to 8 s.", "Together these used 42 vCPU-minutes."]}}